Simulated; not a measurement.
{"formula": "YVSn", "space_group": "P4/nmm", "property": "magnetic ground state among collinear orders", "method": {"name": "r²SCAN", "program": "dft", "known_error": "On metals of V to Ni other than oxides and halides in our tests, it told rightly whether a magnet has a net moment or is an antiferromagnet in 82 of 96, made strong magnets' net moments 14% too large on average, and gave moments to 13 of 22 that have no magnetic order. Its competing phases and elements may have used any of our builds. Put on one zero, their energies agreed within 0.13 meV per atom in nine of ten, but about one magnetic run in fifty ended in another state."}, "notes": ["The moments are spins alone, and a site's is that within a sphere whose radius is about 0.4 of its atom's shortest bond.", "The values with spin–orbit coupling rest on a further run, with no atom moved and the spins started along c. All the others leave it out.", "Plain r²SCAN's moments in the antiferromagnetic metals that we tested were about right where the measured ones are large, but 1 to 2 μB too high where those are about 2 μB or less. Plain r²SCAN also gives moments, small or large, to many metals that have no magnetic order.", "r²SCAN's large moments on V made several metals' volumes over 5% too large in our tests."], "caution": "Some of these results are doubtful; see the notes after them.", "values": {"magnetic_order": "antiferromagnetic", "kind_of_order_is_decided_in_this_method": true, "net_moment_μB_per_formula_unit": 0.0, "site_moments_μB": {"V": [2.2, -2.2]}, "with_spin_orbit": {"sizes_of_spin_moments_μB": {"V": 2.19}}, "without_it_on_the_same_k_points": {"sizes_of_spin_moments_μB": {"V": 2.19}}, "list_of_orders": [{"order": "the ground state's order (spins opposed in all of the V–V pairs at 2.99 Å, none at 4.23 Å and none at 7.84 Å)", "energy_meV_per_magnetic_atom": -220}, {"order": "spins opposed in all of the V–V pairs at 2.99 Å, none at 4.23 Å and half at 7.84 Å", "energy_meV_per_magnetic_atom": -209}, {"order": "spins opposed in all of the V–V pairs at 2.99 Å, none at 4.23 Å and all at 7.84 Å", "energy_meV_per_magnetic_atom": -196}, {"order": "spins opposed in half of the V–V pairs at 2.99 Å, all at 4.23 Å and all at 7.84 Å", "energy_meV_per_magnetic_atom": -165}, {"order": "parallel spins", "energy_meV_per_magnetic_atom": 0}]}, "structure": {"origin_choice": 2, "cell": {"a": 4.231, "c": 7.834}, "sites": [["Y", "2c", 0.25, 0.25, 0.3424], ["V", "2a", 0.75, 0.25, 0], ["Sn", "2c", 0.25, 0.25, 0.7582]], "relaxed_in": "r²SCAN", "starting_structure": "a guess, made by putting other elements into a known structure and scaling its cell"}, "ground_state": {"method": "r²SCAN", "program": "dft", "energy_above_hull_meV_per_atom": 112}, "notes_on_the_results": {"notes": ["By their coarse meshes of k-points, the list's energies can be several meV off.", "Spins are opposed in all of the V–V pairs at 2.99 Å and in none at 4.23 Å. The spins form alternating (100) layers, 2.1 Å apart.", "This is the lowest state found from ten collinear starts. The list's distances and energies, per V, are from rougher runs with fewer k-points, on the structure relaxed from parallel spins. With the two compared states relaxed and with the full k-points, this state lies 226 meV per V below parallel spins. The list leaves out further states, from −154 up."]}}